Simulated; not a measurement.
{"material": "amorphous Al₆₆Si₂₃Ta₁₁ oxide", "family": "silicate, aluminate and oxynitride glasses", "design": {"Al": 66, "Mg": 0, "Sr": 0, "La": 0, "Y": 0, "Sc": 0, "Ta": 11, "Ti": 0, "nitrogen": 0}, "nominal_atomic_percent": {"Al": 24.22, "Si": 8.44, "Ta": 4.04, "O": 63.3}, "method": "One small cell of this glass, which a learned potential quenched from the melt. r²SCAN in the DFT code relaxed the atoms without spin, in a cell whose volume the potential had set, and HSE06 was run on the result. A gap lies between a cell's highest filled and lowest empty levels at Γ, so tail and defect states count. The formation energy is from the elements' crystals and O₂ and N₂ molecules, with no correction. The quench is many orders of magnitude faster than any real melt's, and the glass has no hydrogen or pores, so a deposited film may be denser or lighter. This composition may crystallise or unmix when it is really melted.", "check_against_measurements": "None of these values has been checked against measurements.", "atoms_in_the_cell": {"Al": 19, "O": 50, "Si": 7, "Ta": 3}, "shows_crystalline_order": false, "formation_energy_ev_per_atom": -3.039, "r2scan_gap_ev": 3.858, "hse06_gap_ev": 5.083, "relaxation": {"converged": true, "steps": 10, "energy_change_ev": -0.156, "largest_force_left_ev_per_angstrom": 0.038}, "structure_from_the_learned_potential": {"cubic_cell_side_angstrom": 10.072, "positions_angstrom": {"Al": [[7.072, 0.481, 1.052], [7.296, 5.634, 0.948], [0.115, 8.494, 9.698], [9.012, 3.082, 1.661], [4.053, 0.165, 1.605], [3.882, 2.316, 9.132], [6.16, 2.859, 1.613], [0.58, 2.629, 9.594], [3.287, 6.907, 1.645], [2.537, 6.705, 8.725], [1.406, 5.235, 5.906], [8.382, 7.865, 1.922], [8.147, 7.108, 4.713], [5.475, 7.858, 6.018], [0.973, 7.195, 3.404], [9.173, 1.268, 5.28], [3.965, 4.904, 6.558], [5.566, 8.134, 2.717], [0.391, 5.794, 0.685]], "O": [[9.255, 7.366, 3.382], [9.578, 9.025, 1.235], [4.191, 8.419, 1.394], [3.438, 5.888, 0.095], [5.598, 3.925, 2.935], [2.608, 3.837, 5.914], [8.825, 6.521, 0.794], [8.893, 8.003, 5.956], [2.416, 5.821, 7.26], [9.866, 4.64, 5.767], [4.556, 4.643, 8.143], [1.57, 6.353, 1.911], [1.613, 6.402, 4.716], [0.143, 4.119, 0.409], [6.034, 5.905, 9.915], [5.742, 1.253, 5.308], [9.839, 0.62, 3.759], [3.172, 1.217, 4.974], [2.536, 0.931, 2.067], [3.785, 0.608, 9.709], [4.815, 6.226, 5.701], [7.743, 1.814, 1.983], [0.57, 1.789, 6.061], [4.77, 9.728, 3.354], [7.378, 0.657, 9.398], [6.98, 8.951, 1.83], [6.661, 8.255, 7.216], [4.765, 3.448, 0.24], [6.439, 7.685, 4.456], [0.168, 1.792, 1.088], [5.464, 1.223, 1.369], [8.34, 0.38, 6.822], [4.355, 2.16, 7.387], [7.644, 5.351, 4.726], [8.965, 8.576, 8.54], [8.196, 2.69, 5.058], [6.821, 6.496, 2.421], [2.151, 2.663, 8.74], [9.35, 2.218, 8.523], [5.338, 3.891, 5.658], [9.368, 4.034, 3.12], [4.398, 6.514, 3.015], [3.347, 8.206, 8.606], [4.343, 9.106, 5.835], [7.508, 3.938, 0.984], [2.386, 0.285, 7.468], [0.947, 6.901, 9.477], [1.618, 8.735, 2.941], [6.897, 2.457, 7.467], [1.434, 9.62, 9.792]], "Si": [[4.502, 0.27, 4.842], [8.183, 8.752, 7.176], [4.77, 4.997, 9.662], [7.995, 1.467, 8.163], [5.675, 2.464, 6.395], [8.838, 4.107, 4.656], [2.777, 9.671, 8.87]], "Ta": [[2.316, 1.928, 6.504], [0.804, 0.234, 2.25], [5.704, 5.412, 4.017]]}}, "structure_relaxed_by_dft": {"cubic_cell_side_angstrom": 10.072, "positions_angstrom": {"Al": [[7.088, 0.42, 1.072], [7.359, 5.532, 0.954], [0.071, 8.494, 9.704], [8.993, 3.025, 1.678], [3.994, 0.222, 1.595], [3.837, 2.314, 9.163], [6.192, 2.807, 1.617], [0.563, 2.646, 9.602], [3.31, 6.906, 1.595], [2.529, 6.722, 8.692], [1.454, 5.258, 5.865], [8.378, 7.808, 1.936], [8.152, 7.099, 4.69], [5.464, 7.828, 5.979], [1.009, 7.206, 3.407], [9.181, 1.269, 5.288], [4.017, 4.896, 6.528], [5.461, 8.228, 2.765], [0.42, 5.803, 0.659]], "O": [[9.287, 7.341, 3.382], [9.508, 9.025, 1.233], [4.126, 8.482, 1.415], [3.41, 5.899, 0.05], [5.623, 3.9, 2.93], [2.624, 3.842, 5.94], [8.832, 6.502, 0.778], [8.912, 8.023, 5.91], [2.447, 5.862, 7.22], [9.916, 4.675, 5.714], [4.704, 4.875, 8.094], [1.589, 6.394, 1.889], [1.744, 6.387, 4.653], [0.152, 4.132, 0.409], [5.981, 5.933, 0.05], [5.725, 1.19, 5.417], [9.824, 0.646, 3.75], [3.16, 1.222, 5.03], [2.494, 0.989, 2.089], [3.727, 0.624, 9.742], [4.83, 6.199, 5.589], [7.714, 1.762, 2.036], [0.584, 1.826, 6.023], [4.743, 9.812, 3.372], [7.416, 0.636, 9.429], [6.931, 8.857, 1.843], [6.652, 8.25, 7.161], [4.734, 3.47, 0.175], [6.438, 7.71, 4.404], [0.115, 1.774, 1.058], [5.465, 1.197, 1.334], [8.347, 0.375, 6.816], [4.336, 2.215, 7.437], [7.647, 5.346, 4.808], [8.959, 8.557, 8.506], [8.21, 2.69, 5.099], [6.999, 6.269, 2.52], [2.131, 2.705, 8.743], [9.366, 2.206, 8.503], [5.351, 3.845, 5.667], [9.292, 4.021, 3.117], [4.499, 6.556, 2.913], [3.316, 8.238, 8.632], [4.294, 9.041, 5.8], [7.521, 3.831, 0.89], [2.326, 0.328, 7.522], [0.937, 6.918, 9.445], [1.589, 8.766, 2.938], [6.888, 2.429, 7.522], [1.403, 9.617, 9.864]], "Si": [[4.472, 0.263, 4.896], [8.181, 8.741, 7.144], [4.776, 5.033, 9.65], [8.01, 1.448, 8.178], [5.673, 2.45, 6.45], [8.844, 4.103, 4.671], [2.723, 9.688, 8.908]], "Ta": [[2.302, 1.963, 6.538], [0.786, 0.238, 2.236], [5.791, 5.423, 3.937]]}}, "run_times": ["a learned potential's quench at 7 K/ps in LAMMPS, 4 melts to a run, 4 runs (398 to 403 atoms): 2,978 to 4,838 s each on 4 vCPUs (AMD EPYC).", "a learned potential's quench of 6 small cells in LAMMPS (79 atoms): 306 s on 4 vCPUs (AMD EPYC).", "r²SCAN relaxation, 6 runs (79 to 82 atoms): 27 to 90 s each on 16 vCPUs (AMD EPYC, Intel Xeon).", "r²SCAN single point, 6 runs (79 to 82 atoms): 7 to 13 s each on 16 vCPUs (Intel Xeon).", "HSE06 single point, 6 runs (79 to 82 atoms): 23 to 41 s each on 16 vCPUs (Intel Xeon)."]}